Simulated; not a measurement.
{"material": "amorphous Si₉₅Al₅ oxide", "family": "silicate, aluminate and oxynitride glasses", "design": {"Al": 5, "Mg": 0, "Sr": 0, "La": 0, "Y": 0, "Sc": 0, "Ta": 0, "Ti": 0, "nitrogen": 0}, "nominal_atomic_percent": {"Si": 31.93, "Al": 1.68, "O": 66.39}, "method": "One small cell of this glass, which a learned potential quenched from the melt. r²SCAN in the DFT code relaxed the atoms without spin, in a cell whose volume the potential had set, and HSE06 was run on the result. A gap lies between a cell's highest filled and lowest empty levels at Γ, so tail and defect states count. The formation energy is from the elements' crystals and O₂ and N₂ molecules, with no correction. The quench is many orders of magnitude faster than any real melt's, and the glass has no hydrogen or pores, so a deposited film may be denser or lighter. This composition may crystallise or unmix when it is really melted.", "check_against_measurements": "None of these values has been checked against measurements.", "atoms_in_the_cell": {"Al": 2, "O": 53, "Si": 25}, "shows_crystalline_order": false, "formation_energy_ev_per_atom": -2.914, "r2scan_gap_ev": 5.65, "hse06_gap_ev": 6.769, "relaxation": {"converged": true, "steps": 9, "energy_change_ev": -0.081, "largest_force_left_ev_per_angstrom": 0.01}, "structure_from_the_learned_potential": {"cubic_cell_side_angstrom": 10.612, "positions_angstrom": {"Al": [[5.522, 7.153, 7.425], [7.989, 0.884, 0.04]], "O": [[0.491, 2.382, 8.022], [1.464, 2.583, 1.169], [10.063, 4.149, 1.69], [1.333, 5.744, 0.915], [3.446, 0.974, 1.545], [7.134, 10.237, 9.846], [9.111, 0.003, 4.271], [0.76, 0.031, 1.101], [5.44, 6.982, 2.422], [8.528, 0.561, 1.643], [7.45, 7.595, 9.914], [1.759, 7.022, 9.305], [1.46, 3.582, 6.062], [4.065, 10.131, 5.448], [0.201, 9.145, 9.501], [9.74, 6.915, 8.634], [1.412, 10.383, 5.566], [5.485, 8.489, 8.512], [4.499, 5.82, 7.699], [3.526, 4.586, 4.848], [5.931, 5.162, 4.126], [7.414, 7.407, 4.192], [1.195, 5.885, 4.954], [8.422, 8.928, 6.163], [10.306, 1.938, 3.071], [3.24, 7.474, 0.919], [7.379, 2.494, 10.45], [5.676, 3.797, 8.9], [10.253, 6.434, 2.907], [2.822, 1.499, 6.822], [4.453, 3.169, 2.851], [6.972, 0.535, 5.646], [9.313, 6.386, 5.502], [5.605, 2.797, 5.149], [1.855, 0.792, 9.792], [8.35, 2.81, 8.161], [7.935, 5.03, 9.437], [4.01, 8.987, 2.98], [9.385, 6.416, 0.515], [5.046, 7.591, 5.037], [5.433, 0.832, 3.406], [0.126, 8.295, 4.621], [9.681, 0.908, 9.597], [7.043, 6.779, 6.766], [5.426, 8.839, 0.577], [2.592, 8.098, 5.135], [1.448, 3.846, 3.416], [3.007, 3.622, 8.257], [3.626, 5.276, 10.113], [0.904, 8.268, 7.16], [9.315, 0.69, 6.912], [7.73, 2.106, 3.67], [2.93, 1.415, 4.104]], "Si": [[2.511, 6.36, 10.597], [10.428, 5.716, 1.492], [1.229, 8.783, 5.67], [4.873, 3.952, 4.242], [0.5, 7.795, 8.633], [1.955, 2.775, 7.362], [2.008, 1.116, 0.815], [4.522, 8.101, 1.677], [0.424, 10.601, 10.096], [6.443, 1.551, 4.492], [6.371, 8.831, 9.836], [5.981, 6.752, 3.918], [0.498, 3.116, 2.359], [10.511, 6.699, 4.459], [8.062, 7.401, 5.712], [9.601, 1.773, 8.083], [8.475, 10.491, 5.759], [4.238, 4.607, 8.727], [2.814, 0.587, 5.502], [8.591, 6.478, 9.729], [8.915, 1.116, 3.087], [4.064, 1.574, 2.932], [3.946, 8.741, 4.597], [1.912, 4.468, 4.815], [7.282, 3.544, 9.243]]}}, "structure_relaxed_by_dft": {"cubic_cell_side_angstrom": 10.612, "positions_angstrom": {"Al": [[5.572, 7.11, 7.564], [7.99, 0.895, 0.069]], "O": [[0.491, 2.343, 7.985], [1.497, 2.58, 1.198], [10.079, 4.13, 1.643], [1.335, 5.805, 0.977], [3.458, 0.947, 1.528], [7.187, 10.248, 9.82], [9.113, 0.025, 4.288], [0.769, 0.034, 1.086], [5.51, 7.021, 2.334], [8.541, 0.54, 1.657], [7.408, 7.582, 9.943], [1.728, 7.005, 9.318], [1.454, 3.565, 6.056], [4.075, 10.122, 5.387], [0.236, 9.182, 9.467], [9.706, 6.948, 8.677], [1.436, 10.348, 5.584], [5.475, 8.501, 8.555], [4.509, 5.8, 7.756], [3.528, 4.599, 4.863], [5.91, 5.169, 4.046], [7.456, 7.358, 4.18], [1.195, 5.89, 5.005], [8.373, 8.943, 6.148], [10.313, 1.946, 3.075], [3.3, 7.472, 0.84], [7.392, 2.512, 10.509], [5.67, 3.778, 8.95], [10.206, 6.357, 2.965], [2.842, 1.49, 6.791], [4.397, 3.182, 2.827], [6.946, 0.557, 5.62], [9.336, 6.426, 5.572], [5.592, 2.817, 5.1], [1.871, 0.826, 9.793], [8.347, 2.811, 8.19], [7.917, 5.039, 9.454], [3.942, 8.948, 2.939], [9.373, 6.424, 0.554], [5.073, 7.609, 4.923], [5.431, 0.859, 3.369], [0.17, 8.282, 4.59], [9.695, 0.93, 9.61], [7.033, 6.784, 6.774], [5.432, 8.944, 0.588], [2.632, 8.067, 5.186], [1.427, 3.881, 3.422], [3.005, 3.588, 8.246], [3.572, 5.222, 10.128], [0.871, 8.227, 7.15], [9.275, 0.684, 6.928], [7.729, 2.105, 3.647], [2.913, 1.404, 4.083]], "Si": [[2.499, 6.351, 10.601], [10.419, 5.707, 1.516], [1.254, 8.748, 5.675], [4.853, 3.966, 4.199], [0.481, 7.793, 8.648], [1.96, 2.742, 7.342], [2.018, 1.115, 0.814], [4.539, 8.123, 1.638], [0.444, 0.012, 10.083], [6.435, 1.574, 4.461], [6.38, 8.865, 9.856], [6.006, 6.762, 3.843], [0.504, 3.119, 2.356], [10.51, 6.689, 4.492], [8.051, 7.403, 5.714], [9.586, 1.769, 8.088], [8.439, 10.508, 5.755], [4.223, 4.57, 8.757], [2.826, 0.567, 5.478], [8.571, 6.487, 9.772], [8.925, 1.122, 3.094], [4.05, 1.582, 2.913], [3.949, 8.722, 4.557], [1.917, 4.474, 4.827], [7.282, 3.543, 9.287]]}}, "run_times": ["a learned potential's quench at 7 K/ps in LAMMPS, 4 melts to a run, 4 runs (399 to 401 atoms): 2,878 to 3,019 s each on 4 vCPUs (Intel Xeon).", "a learned potential's quench of 6 small cells in LAMMPS (80 atoms): 178 s on 4 vCPUs (Intel Xeon).", "r²SCAN relaxation, 6 runs (80 atoms): 15 to 34 s each on 16 vCPUs (AMD EPYC).", "r²SCAN single point, 6 runs (80 atoms): 5 to 7 s each on 16 vCPUs (AMD EPYC).", "HSE06 single point, 6 runs (80 atoms): 11 to 37 s each on 16 vCPUs (AMD EPYC, Intel Xeon)."]}